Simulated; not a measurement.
{"formula": "ZrAgSn", "space_group": "P6_3mc", "property": "plasma frequency and Fermi velocity", "method": {"name": "r²SCAN", "program": "The DFT code and BoltzTraP2 26.3.1", "known_error": "In our tests on 28 metals, its plasma frequencies missed the measured ones by 13% in the median and were mostly too high, most of all in the magnets Fe and FeSn, at 1.7 and 2.6 times the measured."}, "notes": ["BoltzTraP2 interpolated the bands from 880 irreducible k-points. The sums over the Fermi surface are at 300 K, without spin–orbit coupling. The plasma frequency is Drude's, unscreened. All electrons are taken to have one mean free path λ, which isn't calculated. Correlations that make electrons heavier are left out."], "caution": "The crystal's structure or ground state is in some doubt; see the notes after the results.", "values": {"plasma_frequency_eV": 2.95, "rms_fermi_velocity_1e5_m_per_s": 4.62, "resistivity_times_mean_free_path_1e-16_ohm_m2": 27.7, "lowest_plasma_frequency_eV": 1.79, "highest_plasma_frequency_eV": 4.44, "resistivity_times_mean_free_path_along_best_axis_1e-16_ohm_m2": 12.7, "resistivity_times_mean_free_path_along_worst_axis_1e-16_ohm_m2": 67.9}, "structure": {"cell": {"a": 4.69, "c": 6.524}, "sites": [["Zr", "2a", 0, 0, 0], ["Ag", "2b", "1/3", "2/3", 0.2208], ["Sn", "2b", "1/3", "2/3", 0.7586]], "relaxed_in": "r²SCAN", "starting_structure": "a guess, made by putting other elements into a known structure and scaling its cell"}, "ground_state": {"method": "r²SCAN", "program": "dft", "energy_above_hull_meV_per_atom": 96, "magnetic_order": "none"}, "notes_on_the_results": {"notes": ["The plasma frequency is 1.79 eV in the ab plane and 4.44 along c, with a root mean square of 2.95. On their own k-mesh, these sums have 0.32 states per eV and atom at the Fermi level.", "The resistivity times λ is 67.9 × 10⁻¹⁶ Ω m² in the ab plane and 12.7 along c, with a harmonic mean of 27.7.", "The remaining notes are on the crystal's structure and ground state.", "Another structure of this formula, one built by analogy with a form of ZrCuSn, in space group Pnma, lies 6 meV per atom below the crystal."]}, "run_times": {"this_property": ["r²SCAN single point with band energies, 2 runs (6 atoms, 486 k-points): 18 s (bands at 56 k-points) and 24 s (bands at 144 k-points) on 4 vCPUs (Intel Xeon).", "r²SCAN single point with band energies, 5 runs (6 atoms, 486 k-points): from 9 s (bands at 352 k-points) to 25 s (bands at 880 k-points) on 16 vCPUs (Intel Xeon), summing to 72 s.", "BoltzTraP2, band interpolation and Boltzmann transport, 4 runs (6 atoms): from 4 s (5 bands, 56 irreducible k-points) to 12 s (8 bands, 880 irreducible k-points) on 4 vCPUs (AMD EPYC), summing to 28 s.", "Together these used 24 vCPU-minutes."]}}